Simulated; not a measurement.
{"material": "Fd-3m ZrMo₂(110) on P-4m2 HgCdTe₂(100) [zincblende (110)]", "family": "metals on semiconductors and insulators", "design": {"substrate": "HgCdTe2", "film": "ZrMo2", "fit": 1}, "method": "One abrupt interface between two stoichiometric slabs in vacuum, at 0 K, with the film strained to the substrate. Indices are on the axes of each space group's standard setting. Each crystal was relaxed beforehand in r²SCAN+rVV10 in VASP. The learned potential PET-MAD ranked its faces and endings, and with D3 chose the arrangement, and but for magnetic metals and some other magnets set the film's thinning and inner displacements and each slab's far face, which DFT holds as they are. r²SCAN+rVV10 in our DFT code (PAW, 480 eV, dipole correction) relaxed up to 6 Å on each side of the interface, and the same atoms of each slab alone, for up to three pairs of endings. The values are those of the pair with the highest work of separation less the cost of its two cuts, which is the potential's less what the bare slabs gain in DFT. Band edges are those of the unstrained bulk crystals in HSE06, plus any spin–orbit shift from r²SCAN in VASP, lined up by the atoms' potentials in each slab's middle, and followed to the interface along any field there.", "check_against_measurements": {"summary": "The barriers were compared with published measurements on 249 pairs, whatever face was measured and with a pair's two barriers related by its measured gap, and were 0.45 eV off for electrons and 0.53 for holes (root mean square), with the largest misses on wide gaps. Their differences between two substrates under one metal beat predicting none, though for electrons only narrowly without the gaps of over 5 eV, but those between two metals on one substrate didn't: they were 0.44 eV off against 0.38, though 70% of those measured at 0.2 eV or more had the right sign. The works were compared with those of 62 pairs, mostly from liquid drops on ceramics or glass and then raised by 28% (the median by which the solid metals' calculated surface energies exceed their liquids' measured surface tensions), and were 0.76 J/m² too high on average, most of all on nitrides, SiC and diamond, and their differences were worse than predicting none (1.04 against 0.54 J/m²). The dipole is unchecked. Where two metals' barriers were calculated to differ by 0.65 eV or more, the measured difference was typically a third of that, so a ranking of metals is the calculation's, and may not hold in real contacts. The 25 electron barriers that were calculated at 0.6 eV or less, with 1.5 eV or more for holes, were 0.5 eV too low on average. About a fifth of the library was added after this comparison: most of its magnets, ordered alloys and semimetals, every crystal of over 24 atoms, and those with Pr, Nd or a noble gas. Eleven electron barriers with those metals, seven of them Cr's, were then 0.77 eV off, or 0.43 without Cr on BN, which was 2.2 eV too low. Three more were stopped unfinished.", "properties": {"electron barrier": {"bar": "missed, with an error in a change of substrate of 0.63 eV, against a bar of 0.40 and 1.31 for predicting no change", "least_change_taken_as_resolved": "0.65 eV"}, "hole barrier": {"bar": "missed, with an error in a change of substrate of 0.80 eV, against a bar of 0.40 and 1.71 for predicting no change", "least_change_taken_as_resolved": "0.8 eV"}}, "failed": {"a barrier's change between two metals on one substrate": "an error of 0.44 eV, against a bar of 0.40 and 0.38 for predicting no change", "work of separation": "an error in a change of 1.04 J/m², against a bar of 0.45 and 0.54 for predicting no change"}}, "known_limit": "Against measurements of liquid metals on crystals with a gap, this method's works of separation did worse than predicting no change. They are those of ideal, clean faces, and can be many times the measured ones, above all on diamond, SiC and nitrides.", "warnings": ["Spin–orbit coupling may close or invert HgCdTe₂'s gap, which these edges don't allow for, so they may be out by a few tenths of an eV.", "Under this face, HgCdTe₂'s ordered cell has planes with unlike shares of Hg and Cd, where a random alloy's are alike. So its bare levels and the values belong to this ordering and ending, and needn't be the alloy's.", "HgCdTe₂ is a small ordered cell, which stands for a crystal whose mixed atoms are usually disordered. Its gap and band edges may differ from a random one's by a few tenths of an eV.", "Nothing tests how far the two crystals would react in time, or whether this interface could be grown. Other faces, endings or oxygen contents can give very different values."], "caution": "Some of these results are doubtful; see the notes after them.", "substrate": {"formula": "HgCdTe2", "space_group": "P-4m2", "lattice_lengths_A": [4.609, 4.609, 6.555], "face": "(100)", "cells_in_the_ending": 1, "outer_planes_before_relaxing": "HgTe, CdTe at 2.3 Å", "on_the_relaxed_bare_face": "each element's outermost atom lies at a depth of 0.0 Å for Te, 0.8 Å for Hg and 2.4 Å for Cd", "hse06_gap_eV": 0.43, "r2scan_rvv10_gap_without_spin_orbit_coupling_eV": 0.29, "spin_orbit_coupling_included": true, "bare_ionisation_energy_eV": 5.2, "bare_electron_affinity_eV": 4.77}, "film": {"formula": "ZrMo2", "space_group": "Fd-3m", "lattice_lengths_A": [7.587, 7.587, 7.587], "face": "(110)", "cells_in_the_ending": 1, "outer_planes_before_relaxing": "Zr₂Mo₂, Mo₂ at 1.3 Å, Zr₂Mo₂ at 2.7 Å", "on_the_relaxed_bare_face": "each element's outermost atom lies at a depth of 0.0 Å for Mo and 0.1 Å for Zr", "note": "The lattice lengths are the unstrained crystal's, and the bare levels the strained film's.", "bare_work_function_eV": 3.94}, "fit": "3 cells of ZrMo₂(110) on 4 of HgCdTe₂(100), with [1-1-2] along [010], in 120.8 Å² and 170 atoms; the film is strained by −0.2% and −0.8% in the plane and +0.4% along its normal", "values": {"electron_barrier_eV": -0.41, "hole_barrier_eV": 0.84, "work_of_separation_J_per_m2": 2.46, "shortest_distance_across_A": 2.83, "interface_dipole_eV": -0.42}, "standard_errors": {"electron_barrier_eV": 0.41, "hole_barrier_eV": 0.41, "interface_dipole_eV": 0.41}, "definitions": {"electron_barrier_eV": "The substrate's conduction edge less the Fermi level.", "hole_barrier_eV": "The Fermi level less the substrate's valence edge.", "work_of_separation_J_per_m2": "The energy to part the interface into two relaxed slabs, with the film still strained.", "shortest_distance_across_A": "The shortest distance between an atom of the substrate and one of the film.", "interface_dipole_eV": "How far joining raises the film's levels against the substrate's, from where a common vacuum level puts them.", "standard_errors": "Rough allowances for tied endings, a field in a slab, charge in r²SCAN's bands or a semimetal's gap on the k-mesh. They aren't statistical, and leave out the method's own error."}, "search": ["the learned potential PET-MAD, with D3's dispersion, relaxed 64 placings of 6 pairs of endings, and has a work of separation of 2.52 J/m² for this one", "HgCdTe₂ ends, before relaxing and in one cell of its face, in HgTe, CdTe at 2.3 Å", "ZrMo₂ ends, before relaxing and in one cell of its face, in Zr₂Mo₂, Mo₂ at 1.3 Å, Zr₂Mo₂ at 2.7 Å", "HgCdTe₂'s indices are on its ordered cell's axes, and its (100) is the (110) face of its parent zincblende"], "other_endings": ["in the same DFT with HgCdTe₂ ending in CdTe, HgTe at 2.3 Å, which ranks 0.21 J/m² behind: electron barrier −0.53 eV, hole barrier 0.97 eV, dipole −0.20 eV and work of separation 2.25 J/m², with a bare ionisation energy of 5.10 eV for HgCdTe₂ and Mo–Te nearest across (its joined cell's furthest atom, of Cd, moved 2.83 Å; less sure, for charge in r²SCAN's own bands, a negative barrier, a rearranged joined cell and the start of a reaction or of mixing)", "in the same DFT with ZrMo₂ ending in Mo₂, Zr₂Mo₂ at 1.3 Å, Mo₂ at 2.7 Å, which ranks 0.28 J/m² behind: electron barrier −0.46 eV, hole barrier 0.89 eV, dipole −0.47 eV and work of separation 2.23 J/m², with a bare work function of 3.84 eV for ZrMo₂ and Mo–Te nearest across (its joined cell's furthest atom, of Te, moved 1.82 Å; less sure, for charge in r²SCAN's own bands, a negative barrier, a rearranged joined cell and the start of a reaction or of mixing)"], "bonding": "shortest distance across 2.83 Å (Mo–Hg, the film's atom first); contacts within 1.17 times their covalent radii and 0.7 Å of both atoms' shortest: Mo–Hg 9.9 per nm² at 2.83–3.14 Å, Mo–Te 8.3 per nm² at 2.85–2.94 Å, Zr–Te 6.6 per nm² at 2.87–3.20 Å, Zr–Hg 9.9 per nm² at 2.94–3.35 Å", "structure": {"cell_A": [[9.218, 0.0, 0.0], [0.0, 13.11, 0.0], [0.0, 0.0, 48.0]], "symbols": "Cd Te Hg Te Cd Te Hg Te Cd Te Hg Te Cd Te Hg Te Cd Te Hg Te Cd Te Hg Te Cd Te Hg Te Cd Te Hg Te Cd Te Hg Te Cd Te Hg Te Cd Te Hg Te Cd Te Hg Te Cd Te Hg Te Cd Te Hg Te Cd Te Hg Te Cd Te Hg Te Cd Te Hg Te Cd Te Hg Te Cd Te Hg Te Cd Te Hg Te Mo Mo Zr Zr Mo Mo Mo Mo Zr Zr Mo Mo Mo Mo Zr Zr Mo Mo Mo Mo Zr Zr Mo Mo Mo Mo Zr Zr Mo Mo Mo Mo Zr Zr Mo Mo Mo Mo Zr Zr Mo Mo Mo Mo Zr Zr Mo Mo Mo Mo Zr Zr Mo Mo Mo Mo Zr Zr Mo Mo Mo Mo Zr Zr Mo Mo Mo Mo Zr Zr Mo Mo Mo Mo Zr Zr Mo Mo Mo Mo Zr Zr Mo Mo Mo Mo Zr Zr Mo Mo", "substrate_atoms": 80, "positions_from_the_learned_potential_A": [[2.31, 2.85, 7.52], [0.0, 1.51, 6.7], [0.0, 0.12, 9.12], [2.31, 4.98, 9.29], [2.3, 3.28, 11.55], [0.0, 1.65, 11.55], [0.0, 0.0, 13.85], [2.3, 4.91, 13.85], [2.3, 3.28, 16.16], [0.0, 1.65, 16.16], [0.0, 0.0, 18.46], [2.3, 4.91, 18.46], [2.3, 3.28, 20.76], [0.0, 1.65, 20.76], [0.0, 0.0, 23.07], [2.3, 4.91, 23.07], [2.24, 3.34, 25.38], [9.12, 1.76, 25.36], [8.33, 0.99, 27.95], [2.4, 5.1, 27.92], [2.31, 9.4, 7.52], [0.0, 8.07, 6.7], [0.0, 6.68, 9.12], [2.31, 11.53, 9.29], [2.3, 9.83, 11.55], [0.0, 8.2, 11.55], [0.0, 6.56, 13.85], [2.3, 11.46, 13.85], [2.3, 9.83, 16.16], [0.0, 8.2, 16.16], [0.0, 6.56, 18.46], [2.3, 11.46, 18.46], [2.3, 9.83, 20.76], [0.0, 8.2, 20.76], [0.0, 6.56, 23.07], [2.3, 11.46, 23.07], [2.28, 9.6, 25.15], [0.02, 7.83, 25.57], [1.34, 9.14, 27.93], [1.92, 12.24, 27.21], [6.92, 2.85, 7.52], [4.61, 1.51, 6.7], [4.61, 0.12, 9.12], [6.91, 4.98, 9.29], [6.91, 3.28, 11.55], [4.61, 1.65, 11.55], [4.61, 0.0, 13.85], [6.91, 4.91, 13.85], [6.91, 3.28, 16.16], [4.61, 1.65, 16.16], [4.61, 0.0, 18.46], [6.91, 4.91, 18.46], [6.91, 3.28, 20.76], [4.61, 1.65, 20.76], [4.61, 0.0, 23.07], [6.91, 4.91, 23.07], [6.81, 3.34, 25.32], [4.54, 1.71, 25.42], [4.46, 0.62, 28.0], [7.18, 4.92, 27.93], [6.92, 9.4, 7.52], [4.61, 8.07, 6.7], [4.61, 6.68, 9.12], [6.91, 11.53, 9.29], [6.91, 9.83, 11.55], [4.61, 8.2, 11.55], [4.61, 6.56, 13.85], [6.91, 11.46, 13.85], [6.91, 9.83, 16.16], [4.61, 8.2, 16.16], [4.61, 6.56, 18.46], [6.91, 11.46, 18.46], [6.91, 9.83, 20.76], [4.61, 8.2, 20.76], [4.61, 6.56, 23.07], [6.91, 11.46, 23.07], [6.98, 9.38, 24.93], [4.6, 7.99, 25.54], [5.22, 9.47, 28.01], [7.75, 11.03, 27.28], [7.11, 5.04, 41.3], [8.65, 0.66, 41.29], [0.19, 3.41, 40.12], [6.35, 2.3, 40.12], [4.8, 5.03, 40.2], [6.34, 7.21, 40.21], [8.63, 0.68, 38.84], [7.12, 5.03, 38.84], [4.8, 3.4, 37.52], [4.8, 6.68, 37.52], [0.19, 5.04, 37.49], [7.88, 2.85, 37.5], [7.11, 5.04, 36.17], [8.64, 0.67, 36.17], [0.19, 3.4, 34.83], [6.34, 2.31, 34.83], [4.8, 5.04, 34.83], [6.34, 7.22, 34.83], [8.64, 0.67, 33.49], [7.12, 5.02, 33.51], [4.79, 3.42, 32.17], [4.81, 6.66, 32.17], [0.2, 5.04, 32.13], [7.89, 2.84, 32.12], [7.13, 5.05, 30.82], [8.69, 0.65, 30.74], [0.24, 3.41, 29.51], [6.28, 2.4, 29.61], [4.79, 5.04, 29.52], [6.37, 7.16, 29.55], [0.96, 9.41, 41.3], [2.51, 5.03, 41.29], [3.26, 7.78, 40.12], [0.21, 6.67, 40.12], [7.88, 9.4, 40.2], [0.2, 11.58, 40.21], [2.49, 5.05, 38.84], [0.98, 9.4, 38.84], [7.88, 7.77, 37.52], [7.88, 11.05, 37.52], [3.27, 9.41, 37.49], [1.73, 7.22, 37.5], [0.96, 9.41, 36.17], [2.5, 5.04, 36.17], [3.26, 7.77, 34.83], [0.19, 6.68, 34.83], [7.87, 9.41, 34.83], [0.19, 11.59, 34.83], [2.49, 5.05, 33.5], [0.97, 9.4, 33.48], [7.87, 7.75, 32.17], [7.9, 11.02, 32.16], [3.26, 9.39, 32.1], [1.72, 7.23, 32.1], [0.92, 9.43, 30.73], [2.48, 5.03, 30.81], [3.34, 7.66, 29.54], [0.14, 6.68, 29.45], [7.83, 9.3, 29.57], [0.24, 11.61, 29.46], [4.04, 0.67, 41.3], [5.58, 9.4, 41.29], [6.33, 12.15, 40.12], [3.28, 11.04, 40.12], [1.73, 0.66, 40.2], [3.27, 2.84, 40.21], [5.56, 9.42, 38.84], [4.05, 0.66, 38.84], [1.73, 12.14, 37.52], [1.73, 2.31, 37.52], [6.34, 0.66, 37.49], [4.8, 11.59, 37.5], [4.03, 0.67, 36.17], [5.57, 9.41, 36.17], [6.34, 12.14, 34.83], [3.26, 11.05, 34.83], [1.73, 0.67, 34.83], [3.26, 2.85, 34.83], [5.57, 9.4, 33.51], [4.04, 0.67, 33.51], [1.72, 12.16, 32.14], [1.74, 2.32, 32.17], [6.35, 0.67, 32.14], [4.81, 11.58, 32.16], [4.04, 0.68, 30.82], [5.59, 9.38, 30.82], [6.38, 12.1, 29.6], [3.26, 11.09, 29.56], [1.81, 0.78, 29.54], [3.21, 2.88, 29.54]], "relaxed_positions_A": [[2.31, 2.85, 7.52], [0.0, 1.51, 6.7], [0.0, 0.12, 9.12], [2.31, 4.98, 9.29], [2.3, 3.28, 11.55], [0.0, 1.65, 11.55], [0.0, 0.0, 13.85], [2.3, 4.91, 13.85], [2.3, 3.28, 16.16], [0.0, 1.65, 16.16], [0.0, 0.0, 18.46], [2.3, 4.91, 18.46], [2.3, 3.28, 20.76], [0.0, 1.65, 20.76], [0.0, 0.0, 23.07], [2.3, 4.91, 23.07], [2.23, 3.35, 25.43], [9.13, 1.74, 25.34], [8.33, 1.01, 27.99], [2.39, 5.11, 27.93], [2.31, 9.4, 7.52], [0.0, 8.07, 6.7], [0.0, 6.68, 9.12], [2.31, 11.53, 9.29], [2.3, 9.83, 11.55], [0.0, 8.2, 11.55], [0.0, 6.56, 13.85], [2.3, 11.46, 13.85], [2.3, 9.83, 16.16], [0.0, 8.2, 16.16], [0.0, 6.56, 18.46], [2.3, 11.46, 18.46], [2.3, 9.83, 20.76], [0.0, 8.2, 20.76], [0.0, 6.56, 23.07], [2.3, 11.46, 23.07], [2.31, 9.52, 25.09], [0.05, 7.84, 25.56], [1.31, 9.09, 28.01], [1.98, 12.16, 27.24], [6.92, 2.85, 7.52], [4.61, 1.51, 6.7], [4.61, 0.12, 9.12], [6.91, 4.98, 9.29], [6.91, 3.28, 11.55], [4.61, 1.65, 11.55], [4.61, 0.0, 13.85], [6.91, 4.91, 13.85], [6.91, 3.28, 16.16], [4.61, 1.65, 16.16], [4.61, 0.0, 18.46], [6.91, 4.91, 18.46], [6.91, 3.28, 20.76], [4.61, 1.65, 20.76], [4.61, 0.0, 23.07], [6.91, 4.91, 23.07], [6.82, 3.34, 25.36], [4.54, 1.71, 25.39], [4.49, 0.62, 28.02], [7.21, 4.86, 27.95], [6.92, 9.4, 7.52], [4.61, 8.07, 6.7], [4.61, 6.68, 9.12], [6.91, 11.53, 9.29], [6.91, 9.83, 11.55], [4.61, 8.2, 11.55], [4.61, 6.56, 13.85], [6.91, 11.46, 13.85], [6.91, 9.83, 16.16], [4.61, 8.2, 16.16], [4.61, 6.56, 18.46], [6.91, 11.46, 18.46], [6.91, 9.83, 20.76], [4.61, 8.2, 20.76], [4.61, 6.56, 23.07], [6.91, 11.46, 23.07], [6.99, 9.36, 24.93], [4.62, 7.98, 25.51], [5.19, 9.44, 28.06], [7.66, 11.08, 27.3], [7.12, 5.03, 41.37], [8.66, 0.64, 41.37], [0.2, 3.39, 40.2], [6.36, 2.29, 40.19], [4.81, 5.02, 40.28], [6.35, 7.2, 40.28], [8.64, 0.66, 38.91], [7.13, 5.02, 38.91], [4.81, 3.39, 37.6], [4.81, 6.66, 37.59], [0.2, 5.02, 37.57], [7.88, 2.84, 37.57], [7.11, 5.03, 36.25], [8.65, 0.65, 36.24], [0.2, 3.39, 34.9], [6.35, 2.29, 34.9], [4.81, 5.02, 34.9], [6.34, 7.21, 34.9], [8.65, 0.65, 33.55], [7.13, 5.02, 33.57], [4.79, 3.4, 32.22], [4.82, 6.65, 32.2], [0.2, 5.03, 32.18], [7.89, 2.84, 32.19], [7.13, 5.03, 30.88], [8.67, 0.63, 30.8], [0.24, 3.4, 29.57], [6.28, 2.38, 29.65], [4.79, 5.05, 29.55], [6.41, 7.17, 29.58], [0.97, 9.4, 41.37], [2.52, 5.01, 41.37], [3.27, 7.76, 40.2], [0.22, 6.66, 40.19], [7.88, 9.39, 40.28], [0.21, 11.57, 40.28], [2.5, 5.03, 38.91], [0.99, 9.39, 38.91], [7.89, 7.76, 37.6], [7.89, 11.03, 37.59], [3.28, 9.39, 37.57], [1.74, 7.21, 37.57], [0.97, 9.4, 36.25], [2.51, 5.02, 36.24], [3.27, 7.76, 34.9], [0.2, 6.66, 34.9], [7.88, 9.39, 34.9], [0.2, 11.58, 34.9], [2.49, 5.03, 33.57], [0.97, 9.4, 33.54], [7.88, 7.75, 32.2], [7.9, 11.02, 32.19], [3.27, 9.39, 32.18], [1.73, 7.21, 32.16], [0.94, 9.42, 30.8], [2.49, 5.03, 30.86], [3.34, 7.66, 29.58], [0.14, 6.64, 29.5], [7.86, 9.3, 29.55], [0.24, 11.59, 29.48], [4.04, 0.66, 41.37], [5.59, 9.38, 41.37], [6.34, 12.13, 40.2], [3.29, 11.03, 40.19], [1.74, 0.65, 40.28], [3.28, 2.83, 40.28], [5.57, 9.4, 38.91], [4.06, 0.65, 38.91], [1.74, 12.13, 37.6], [1.74, 2.29, 37.59], [6.35, 0.65, 37.57], [4.81, 11.58, 37.57], [4.04, 0.66, 36.25], [5.58, 9.39, 36.24], [6.35, 12.13, 34.9], [3.27, 11.03, 34.9], [1.74, 0.65, 34.9], [3.27, 2.84, 34.9], [5.58, 9.39, 33.57], [4.04, 0.66, 33.57], [1.73, 12.14, 32.18], [1.74, 2.29, 32.21], [6.35, 0.66, 32.2], [4.81, 11.58, 32.22], [4.02, 0.63, 30.86], [5.6, 9.4, 30.87], [6.38, 12.11, 29.65], [3.25, 11.06, 29.62], [1.77, 0.74, 29.53], [3.19, 2.86, 29.6]], "largest_force_eV_per_A": 0.05}, "notes_on_the_results": {"warnings": ["The Fermi level has reached r²SCAN's own conduction band, whose carriers hold it back, so the barriers are less sure. The edges are read just behind the relaxed atoms.", "A negative barrier's size isn't reliable, since the edges were corrected after the charge had settled, and the k-mesh misses the band's extremum. It means that there is little or no barrier, and that the other is about the gap.", "The joined cell has rearranged, moving an atom of Hg in HgCdTe₂ by 3.0 Å, and another search could end elsewhere.", "The crystals have begun to react or mix, and the values include that. These atoms have lost at least half of their shortest bonds to their own crystal, and are bonded to the other: 2 Te of HgCdTe₂ (from Hg to Mo)."]}, "run_times": ["structure search with the learned potential PET-MAD and D3 (170 atoms): 536 s on 16 vCPUs (AMD EPYC).", "r²SCAN+rVV10 potentials and edges of a bulk crystal in our DFT code (4 atoms): 4 s on 16 vCPUs (AMD EPYC).", "HSE06 band edges of a bulk crystal in our DFT code (4 atoms): 8 s on 16 vCPUs (AMD EPYC).", "r²SCAN+rVV10 relaxation of a slab in our DFT code, 7 runs (80 to 170 atoms): 94 to 2,044 s each on 16 vCPUs (AMD EPYC).", "r²SCAN+rVV10 single point of a slab in our DFT code, 3 runs (170 atoms): 407 to 671 s each on 60 vCPUs (AMD EPYC, Intel Xeon).", "r²SCAN+rVV10 single point of a slab in our DFT code, 4 runs (80 to 90 atoms): 68 to 177 s each on 16 vCPUs (AMD EPYC)."]}